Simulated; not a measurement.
{"formula": "Ba3Ru2TaO9", "space_group": "P6_3/mmc", "property": "Bader charges", "method": {"name": "r²SCAN, with Bader's analysis of the density", "program": "our DFT code", "known_error": "In our tests on over 100 crystals, our DFT code's and VASP's mean charges of an element differed by 0.01 e in the median, and by about 0.3 e at most, in perchlorates, where our DFT code's match a calculation with all the electrons."}, "notes": ["Sites are numbered by element in the order of the structure's list, and are given only where an element's atoms differ by 0.05 e or more.", "A Bader charge is not an oxidation state: in a salt it's usually smaller, and in an alloy it also counts how the atoms share the space.", "Our own script averages the atoms' charges, and gives any maximum of the density on a bond between two like atoms of a non-metal or metalloid to those atoms.", "Electrons between the atoms, as in an electride, count as an atom's unless the density has a maximum there.", "The values leave out spin–orbit coupling.", "The remaining notes are on the crystal's structure and ground state.", "Without a U, r²SCAN can turn an insulating oxide or halide with moments into a metal.", "r²SCAN can give a metal moments that are too large, or that the real one lacks, and can choose the wrong order."], "caution": "The crystal's structure or ground state is in some doubt; see the notes after the results.", "structure": {"cell": {"a": 5.753, "c": 14.173}, "sites": [["Ba", "2b", 0, 0, 0.25], ["Ba", "4f", "1/3", "2/3", 0.0945], ["Ru", "4f", "1/3", "2/3", 0.6636], ["Ta", "2a", 0, 0, 0], ["O", "6h", 0.5084, 0.0168, 0.25], ["O", "12k", 0.1639, 0.3278, 0.5802]], "relaxed_in": "r²SCAN", "starting_structure": "a guess, made by putting other elements into another crystal's structure, and relaxing or resizing it with learned potentials"}, "values": {"mean_charges_e": {"Ba": 1.61, "Ru": 1.61, "Ta": 2.92, "O": -1.22}, "charges_of_unlike_sites_e": {"O1": -1.09, "O2": -1.28}, "mean_basin_volumes_Å3": {"Ba": 21.3, "Ru": 10.8, "Ta": 8.9, "O": 12.1}}, "ground_state": {"method": "r²SCAN", "program": "our DFT code", "energy_above_hull_meV_per_atom": 0, "magnetic_order": "ferromagnetic", "kind_of_order_is_decided_in_this_method": false}, "notes_on_the_results": {"notes": ["The remaining notes are on the crystal's structure and ground state.", "The magnetic order is undecided, since the lowest states are too close to rank with confidence.", "The Ru ions lie on a symmetry axis and, by a rough count from the net moment, may have their d level partly filled, and no run started from a Jahn–Teller distortion that alternates from ion to ion. So r²SCAN could have missed a gap that needs such a distortion, or an order of the orbitals or charges."]}, "run_times": {"this_property": ["Our DFT code, r²SCAN single point with Bader charges (30 atoms, 324 k-points, spin-polarised): 54 s on 16 vCPUs (AMD EPYC)."]}}